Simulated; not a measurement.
{"property": "nucleation of a metal on a surface: a small cluster, flat against heaped", "metal": "Mg", "atoms": 2, "substrate": "Pt(111)", "series": ["Mg clusters on Pt(111), by the number of atoms", "Clusters of 2 atoms on Pt(111), by the metal", "Clusters of 2 Mg atoms, by the substrate"], "slab": "The slab was cut from the bulk crystal, and its lowest 32 atoms are held. Its cell has 64 atoms.", "method": "Plane-wave PAW DFT, with a dipole correction, a 3×3 k-mesh and 0.15 eV of Gaussian smearing, from which the energies are extrapolated to none. r²SCAN+rVV10 (cutoff 570 eV) chose the structures. RPBE (420 eV) and PBEsol (420 eV) relaxed those again wherever they give a value, with no wider search. Each of these has its own lattice constant. In the DFT code each final energy had a search for lower electronic states with collinear spins, which doesn't try every magnetic order. There is no spin–orbit, zero-point or thermal term, and no vibrations were calculated. The free atom is in each method's lowest state, which needn't be the real atom's.", "search": "The learned potentials PET-MAD-S v1.6.0 and PET-OMat-S v1.0.0 (with D3) relaxed 200 random, grown and altered starts, and any that split or came within 4.3 Å of its periodic image was dropped. r²SCAN+rVV10 at 450 eV on a 2×2 k-mesh shifted off Γ began to relax 7 of their low structures, and went on with 4, of which 2 had the full settings. A potential also chose some of the relaxations' steps, but every structure here ends on DFT's own forces (at most 0.06 eV/Å, or 0.08 in the other relaxed methods).", "definitions": "A cluster is heaped if an atom sits on top of others, or stands over 1.2 Å above one and clearly further from the slab, so an upright one counts. Any other is called flat, and can be tilted, puckered or even three-dimensional. Either may be a saddle. One under which a bond of the slab has parted counts apart, as reacted. Reactions, alloying and defects weren't searched for. But for their difference, the energies are of the lower of flat and heaped, and a positive binding is a gain.", "known_errors": "This method missed our own marks against measurements. In r²SCAN+rVV10, dimers' binding on metals had a median error of 47% (0.09 eV; always guessing the measured median gives 34%), too strong in 6 of 14, with the right sign in 10 of 11 changes over 0.1 eV. Lone atoms' binding, nearly all on metals, had a median error of 26% (0.53 eV; always guessing the measured median gives 15%), too strong in 21 of 26, with the right sign in 48 of 62 changes over 0.1 eV. Whether the flat cluster of six is the lower gave the observed wetting in 50 of 59 pairs, and wrongly said 'wets' in 9 and 'does not wet' in 0, while guessing that metals alone are wetted gets 50. No nitride, silica or passivated face was among these. A search of twice the effort from another seed, on 25 random pairs of this sort, ended over 0.1 eV lower for 8 of 129 structures and as much higher for 1 (by at most 1.2 eV, or 11% of that one's binding against free atoms). It found 6 forms that the first hadn't, and missed 3. With a denser mesh (and a metal one layer thicker) or a wider sheet, the binding per atom of 12 clusters of four against free atoms moved by at most 0.09 eV (2%). Heaped less flat moved by at most 0.11 eV (10% of its mean size), but for one case whose new search missed the lowest heap, by 2.0 eV.", "doubts": ["Some of these results are doubtful; see the notes after them."], "energies_eV": {"binding per atom, against lone adatoms": {"r²SCAN+rVV10": -0.14, "RPBE": -0.12, "PBEsol": -0.13}, "binding of the last atom, against a lone adatom": {"r²SCAN+rVV10": -0.28, "RPBE": -0.24, "PBEsol": -0.26}, "energy per atom over the bulk metal": {"r²SCAN+rVV10": -1.55, "RPBE": -1.2, "PBEsol": -1.41}, "binding per atom, against free atoms": {"r²SCAN+rVV10": 3.37, "RPBE": 2.54, "PBEsol": 3.13}}, "agreement_on_the_sign": {"binding per atom, against lone adatoms": "all 3 methods agree"}, "forms_not_found": {"heaped": "The potentials' search gave no heaped structure, so DFT tried none."}, "structures_in_r²SCAN+rVV10": {"surface_cell_ang": [[11.1, 0.0], [5.55, 9.62]], "flat": {"shape": "a line", "raised_atoms": 0, "distances_between_neighbours_ang": [3.54], "each_atom's_nearest_in_the_slab_ang": ["Pt 2.53, Pt 2.54, Pt 2.58", "Pt 2.53, Pt 2.53, Pt 2.57"], "heights_over_the_clean_slab's_highest_atom_but_H_ang": [2.03, 2.01], "largest_move_of_a_slab_atom_but_H_ang": 0.14, "bader_charge_e": 2.77, "atoms'_Hirshfeld_moments_muB": [0.0, 0.0], "moment_of_the_cell_muB": 0.0, "work_function_eV": 3.95, "binding_within_the_cluster_lifted_off_and_frozen_eV": 0.14, "binding_of_that_frozen_cluster_to_the_slab_eV": 6.59, "distance_to_its_periodic_image_ang": 8.2, "atoms_from_its_middle_ang": ["Mg -1.53 0.88 0.01", "Mg 1.53 -0.88 -0.01"], "nearest_slab_atoms_ang": ["Pt 2.84 0.03 -1.98", "Pt 1.39 -2.47 -1.98", "Pt -2.82 -0.03 -1.97", "Pt -1.38 2.46 -1.97", "Pt 0.00 0.00 -1.88"]}}, "lone_adatom": {"binding_against_the_free_atom_eV": {"r²SCAN+rVV10": 3.51, "RPBE": 2.66, "PBEsol": 3.26}, "in_r²SCAN+rVV10": {"each_atom's_nearest_in_the_slab_ang": ["Pt 2.54, Pt 2.54, Pt 2.54"], "heights_over_the_clean_slab's_highest_atom_but_H_ang": [1.96], "largest_move_of_a_slab_atom_but_H_ang": 0.08, "bader_charge_e": 1.47, "atoms'_Hirshfeld_moments_muB": [0.0], "moment_of_the_cell_muB": 0.0, "work_function_eV": 4.59}}, "free_atom's_unpaired_electrons": {"r²SCAN+rVV10": 0.0, "RPBE": 0.0, "PBEsol": 0.0}, "bulk_metal_cohesive_energy_eV": {"r²SCAN+rVV10": 1.82, "RPBE": 1.33, "PBEsol": 1.72}, "clean_slab_in_r²SCAN+rVV10": {"work_function_eV": 5.83}, "notes_on_the_results": {"doubts": ["The program questioned the state or energy of the lone adatom in r²SCAN+rVV10 (unconfirmed_nonmagnetic_state), the flat cluster in r²SCAN+rVV10 (unconfirmed_nonmagnetic_state) and the clean slab in r²SCAN+rVV10 (unconfirmed_nonmagnetic_state)."]}, "run_times": ["search for a cluster's structures on the learned potential PET-MAD-S v1.6.0, 2 runs (65 to 66 atoms): 144 to 329 s each on 8 vCPUs (AMD EPYC).", "search for a cluster's structures on the learned potential PET-OMat-S v1.0.0, 2 runs (65 to 66 atoms): 72 to 132 s each on 8 vCPUs (AMD EPYC).", "r²SCAN+rVV10 points of a first look at a cluster (first steps chosen on PET-MAD-S v1.6.0, corrected to them), in the DFT code, 5 runs (65 to 66 atoms): 17 to 29 s each on one H100.", "r²SCAN+rVV10 points of a first look at a cluster (first steps chosen on PET-OMat-S v1.0.0, corrected to them), in the DFT code, 7 runs (65 to 66 atoms): 16 to 21 s each on one H100.", "r²SCAN+rVV10 points that relax a cluster (first steps chosen on PET-OMat-S v1.0.0, corrected to them), in the DFT code, 5 runs (65 to 66 atoms): 13 to 15 s each on one H100.", "r²SCAN+rVV10 points that relax a cluster, with the search for lower states (first steps chosen on PET-OMat-S v1.0.0, corrected to them), in the DFT code, 3 runs (65 to 66 atoms): 77 to 89 s each on one H100.", "RPBE points that relax a cluster, with the search for lower states (first steps chosen on PET-OMat-S v1.0.0, corrected to them), in the DFT code, 2 runs (65 to 66 atoms): 24 to 28 s each on one H100.", "PBEsol points that relax a cluster, with the search for lower states (first steps chosen on PET-OMat-S v1.0.0, corrected to them), in the DFT code, 2 runs (65 to 66 atoms): 26 s each on one H100.", "r²SCAN+rVV10 single points of a cluster lifted off its slab, with the search for lower states, in the DFT code (2 atoms): 10 s on one H100.", "r²SCAN+rVV10 relaxation of a bulk metal in the DFT code, 2 runs (1 to 2 atoms): 10 to 13 s each on 8 vCPUs (AMD EPYC).", "r²SCAN+rVV10 relaxation of a clean slab (64 atoms): 1,305 s on 16 vCPUs (AMD EPYC).", "test of whether clusters break a slab's bonds, on the learned potential PET-MAD-S v1.6.0 (68 atoms): 98 s on 4 vCPUs (Intel Xeon).", "test of whether clusters break a slab's bonds, on the learned potential PET-OMat-S v1.0.0 (68 atoms): 44 s on 4 vCPUs (Intel Xeon).", "r²SCAN+rVV10 points that relax a cluster (first steps chosen on PET-MAD-S v1.6.0, corrected to them), in the DFT code (65 atoms): 14 s on one H100.", "r²SCAN+rVV10 points that relax a cluster, with the search for lower states (first steps chosen on PET-MAD-S v1.6.0, corrected to them), in the DFT code (65 atoms): 81 s on one H100.", "RPBE relaxation of a bulk metal in the DFT code, 2 runs (1 to 2 atoms): 7 to 8 s each on 8 vCPUs (AMD EPYC).", "RPBE relaxation of a clean slab, 2 runs (64 atoms): 14 to 230 s each on 16 vCPUs (AMD EPYC).", "PBEsol relaxation of a bulk metal in the DFT code, 2 runs (1 to 2 atoms): 7 s each on 8 vCPUs (AMD EPYC).", "PBEsol relaxation of a clean slab, 2 runs (64 atoms): 18 to 236 s each on 16 vCPUs (AMD EPYC).", "r²SCAN+rVV10 single point of a clean slab, with the search for lower states, in the DFT code (64 atoms): 1,321 s on 16 vCPUs (AMD EPYC).", "r²SCAN+rVV10 states of a free atom in the DFT code (1 atoms): 65 s on 8 vCPUs (AMD EPYC).", "RPBE single point of a clean slab, with the search for lower states, in the DFT code (64 atoms): 271 s on 16 vCPUs (AMD EPYC).", "RPBE states of a free atom in the DFT code (1 atoms): 7 s on 8 vCPUs (AMD EPYC).", "PBEsol single point of a clean slab, with the search for lower states, in the DFT code (64 atoms): 246 s on 16 vCPUs (AMD EPYC).", "PBEsol states of a free atom in the DFT code (1 atoms): 6 s on 8 vCPUs (AMD EPYC)."]}